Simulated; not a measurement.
{"series": "Adsorption of ZrCp(NMe2)3 on Si(111)", "what_changes": "how the surface is ended", "about": "These values are gathered from the members' own records, and the series may have further members that aren't given here. A pair of members is compared in the methods that have both. The methods disagree on it if two put it in opposite orders, each by more than any stated margin, and it's otherwise too close to tell if one is within that margin. Signs are counted likewise. A percentage is null where the mean size is within the margin. Agreement between methods doesn't show that they're right.", "quantities": [{"quantity": "adsorption energy, in eV", "methods_and_checks": ["Plane-wave PAW DFT, with one adsorbate in a periodic slab's cell. A learned potential proposed the poses, r²SCAN+rVV10 relaxed the best, and the other functionals took its lowest structure, which they relaxed again on metals and left as it was elsewhere, so another form may be lower in them. Each value is for the lowest structure found in which the adsorbate stays whole, counted from the clean slab and the free adsorbate, and is negative for binding. A member that reacted in every start, or in effect in its lowest structure, is missing. Reactions weren't searched for and no barrier was calculated, so a member with no remark on a lower product may be only metastable too. Members can also differ in their cell, as each one's coverage shows, and unlike surfaces in their slab's thickness and in how fully they're ended."], "members": [{"member": "Si(111), with one CH₃ on each top Si atom", "note": "0.9 per nm²; no bond to the surface; its class is unchecked against measurements", "r²SCAN+rVV10": -0.58, "rev-vdW-DF2": -0.53, "RPBE-D3": -0.56, "HSE06-D3": -0.61, "ωB97M-V": -0.68}, {"member": "Si(111), with one Cl on each top Si atom", "note": "0.9 per nm²; no bond to the surface; its class is unchecked against measurements; its own record has a doubt", "r²SCAN+rVV10": -0.61, "rev-vdW-DF2": -0.56, "RPBE-D3": -0.58, "HSE06-D3": -0.66}, {"member": "Si(111), with one H on each top Si atom", "note": "0.9 per nm²; no bond to the surface; its class is unchecked against measurements", "r²SCAN+rVV10": -0.58, "rev-vdW-DF2": -0.58, "RPBE-D3": -0.6, "HSE06-D3": -0.75, "ωB97M-V": -0.7}], "agreement": {"margin": 0.05, "all methods": {"on_each_member's_sign": {"agree": 3, "disagree": 0}, "on_each_pair's_order": {"agree": 0, "disagree": 0, "too_close_to_tell": 3}}, "rev-vdW-DF2 against r²SCAN+rVV10": {"on_each_member's_sign": {"agree": 3, "disagree": 0}, "on_each_pair's_order": {"agree": 0, "disagree": 0, "too_close_to_tell": 3}, "mean_difference": 0.0333, "mean_absolute_difference_as_percent_of_the_mean_size": 5.6, "mean_absolute_difference_in_changes_between_members_as_percent_of_their_mean_size": null}, "RPBE-D3 against r²SCAN+rVV10": {"on_each_member's_sign": {"agree": 3, "disagree": 0}, "on_each_pair's_order": {"agree": 0, "disagree": 0, "too_close_to_tell": 3}, "mean_difference": 0.01, "mean_absolute_difference_as_percent_of_the_mean_size": 4.0, "mean_absolute_difference_in_changes_between_members_as_percent_of_their_mean_size": null}, "HSE06-D3 against r²SCAN+rVV10": {"on_each_member's_sign": {"agree": 3, "disagree": 0}, "on_each_pair's_order": {"agree": 0, "disagree": 0, "too_close_to_tell": 3}, "mean_difference": -0.0833, "mean_absolute_difference_as_percent_of_the_mean_size": 14.1, "mean_absolute_difference_in_changes_between_members_as_percent_of_their_mean_size": null}, "ωB97M-V against r²SCAN+rVV10": {"on_each_member's_sign": {"agree": 2, "disagree": 0}, "on_each_pair's_order": {"agree": 0, "disagree": 0, "too_close_to_tell": 1}, "mean_difference": -0.11, "mean_absolute_difference_as_percent_of_the_mean_size": 19.0, "mean_absolute_difference_in_changes_between_members_as_percent_of_their_mean_size": null}}}]}